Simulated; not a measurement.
{"material": "R-3m Bi(0001) on R-3m RbHoS₂(10-14)", "family": "metals on semiconductors and insulators", "design": {"substrate": "RbHoS2", "film": "Bi", "fit": 1}, "method": "One abrupt interface between two stoichiometric slabs in vacuum, at 0 K, with the film strained to the substrate. Indices are on the axes of each space group's standard setting. Each crystal was relaxed beforehand in r²SCAN+rVV10 in VASP. The learned potential PET-MAD ranked its faces and endings, and with D3 chose the arrangement, and but for magnetic metals and some other magnets set the film's thinning and inner displacements and each slab's far face, which DFT holds as they are. r²SCAN+rVV10 in our DFT code (PAW, 480 eV, dipole correction) relaxed up to 6 Å on each side of the interface, and the same atoms of each slab alone, for up to three pairs of endings. The values are those of the pair with the highest work of separation less the cost of its two cuts, which is the potential's less what the bare slabs gain in DFT. Band edges are those of the unstrained bulk crystals in HSE06, plus any spin–orbit shift from r²SCAN in VASP, lined up by the atoms' potentials in each slab's middle, and followed to the interface along any field there.", "check_against_measurements": {"summary": "The barriers were compared with published measurements on 249 pairs, whatever face was measured and with a pair's two barriers related by its measured gap, and were 0.45 eV off for electrons and 0.53 for holes (root mean square), with the largest misses on wide gaps. Their differences between two substrates under one metal beat predicting none, though for electrons only narrowly without the gaps of over 5 eV, but those between two metals on one substrate didn't: they were 0.44 eV off against 0.38, though 70% of those measured at 0.2 eV or more had the right sign. The works were compared with those of 62 pairs, mostly from liquid drops on ceramics or glass and then raised by 28% (the median by which the solid metals' calculated surface energies exceed their liquids' measured surface tensions), and were 0.76 J/m² too high on average, most of all on nitrides, SiC and diamond, and their differences were worse than predicting none (1.04 against 0.54 J/m²). The dipole is unchecked. Where two metals' barriers were calculated to differ by 0.65 eV or more, the measured difference was typically a third of that, so a ranking of metals is the calculation's, and may not hold in real contacts. The 25 electron barriers that were calculated at 0.6 eV or less, with 1.5 eV or more for holes, were 0.5 eV too low on average. About a fifth of the library was added after this comparison: most of its magnets, ordered alloys and semimetals, every crystal of over 24 atoms, and those with Pr, Nd or a noble gas. Eleven electron barriers with those metals, seven of them Cr's, were then 0.77 eV off, or 0.43 without Cr on BN, which was 2.2 eV too low. Three more were stopped unfinished.", "properties": {"electron barrier": {"bar": "missed, with an error in a change of substrate of 0.63 eV, against a bar of 0.40 and 1.31 for predicting no change", "least_change_taken_as_resolved": "0.65 eV"}, "hole barrier": {"bar": "missed, with an error in a change of substrate of 0.80 eV, against a bar of 0.40 and 1.71 for predicting no change", "least_change_taken_as_resolved": "0.8 eV"}}, "failed": {"a barrier's change between two metals on one substrate": "an error of 0.44 eV, against a bar of 0.40 and 0.38 for predicting no change", "work of separation": "an error in a change of 1.04 J/m², against a bar of 0.45 and 0.54 for predicting no change"}}, "known_limit": "Against measurements of liquid metals on crystals with a gap, this method's works of separation did worse than predicting no change. They are those of ideal, clean faces, and can be many times the measured ones, above all on diamond, SiC and nitrides. Where our DFT code holds a lanthanide's 4f shell in the core, it uses pslibrary's PAW files with an added f projector. That projector was set by agreement with VASP, so a repeat in VASP isn't wholly independent.", "warnings": ["The 4f electrons of Ho are held in the core, as for a trivalent atom, by pslibrary's PAW files with an added f projector that was set by agreement with VASP.", "Nothing tests how far the two crystals would react in time, or whether this interface could be grown. Other faces, endings or oxygen contents can give very different values."], "caution": "Some of these results are doubtful; see the notes after them.", "substrate": {"formula": "RbHoS2", "space_group": "R-3m", "lattice_lengths_A": [4.022, 4.022, 22.815], "face": "(10-14)", "cells_in_the_ending": 1, "outer_planes_before_relaxing": "RbHoS, S at 0.5 Å, RbHoS at 3.1 Å", "on_the_relaxed_bare_face": "each element's outermost atom lies at a depth of 0.0 Å for Rb, 0.1 Å for S and 0.5 Å for Ho", "hse06_gap_eV": 3.16, "r2scan_rvv10_gap_without_spin_orbit_coupling_eV": 2.62, "spin_orbit_coupling_included": true, "bare_ionisation_energy_eV": 5.15, "bare_electron_affinity_eV": 1.99}, "film": {"formula": "Bi", "space_group": "R-3m", "lattice_lengths_A": [4.524, 4.524, 12.052], "face": "(0001)", "cells_in_the_ending": 1, "outer_planes_before_relaxing": "Bi, Bi at 1.6 Å", "note": "The lattice lengths are the unstrained crystal's, and the bare levels the strained film's.", "bare_work_function_eV": 4.18}, "fit": "4 cells of Bi(0001) on 2 of RbHoS₂(10-14), with [10-10] along [1-210], in 71.7 Å² and 80 atoms; the film is strained by +2.7% and −1.5% in the plane and −0.4% along its normal", "values": {"electron_barrier_eV": 1.63, "hole_barrier_eV": 1.53, "work_of_separation_J_per_m2": 0.31, "shortest_distance_across_A": 3.5, "interface_dipole_eV": 0.56}, "standard_errors": {}, "definitions": {"electron_barrier_eV": "The substrate's conduction edge less the Fermi level.", "hole_barrier_eV": "The Fermi level less the substrate's valence edge.", "work_of_separation_J_per_m2": "The energy to part the interface into two relaxed slabs, with the film still strained.", "shortest_distance_across_A": "The shortest distance between an atom of the substrate and one of the film.", "interface_dipole_eV": "How far joining raises the film's levels against the substrate's, from where a common vacuum level puts them."}, "search": ["the learned potential PET-MAD, with D3's dispersion, relaxed 32 placings, and has a work of separation of 0.34 J/m² for this one", "RbHoS₂ ends, before relaxing and in one cell of its face, in RbHoS, S at 0.5 Å, RbHoS at 3.1 Å", "Bi ends, before relaxing and in one cell of its face, in Bi, Bi at 1.6 Å", "the potential has no spin, and was given Y in place of Ho"], "other_endings": [], "bonding": "shortest distance across 3.50 Å (Bi–Ho, the film's atom first); contacts within 1.17 times their covalent radii and 0.7 Å of both atoms' shortest: Bi–Ho 1.4 per nm² at 3.50 Å, Bi–Rb 4.2 per nm² at 3.54–3.84 Å", "structure": {"cell_A": [[8.045, 0.0, 0.0], [0.0, 8.911, 0.0], [0.0, 0.0, 44.8]], "symbols": "S Rb Ho S S Rb Ho S S Rb Ho S S Rb Ho S S Rb Ho S S Rb Ho S S Rb Ho S S Rb Ho S S Rb Ho S S Rb Ho S S Rb Ho S S Rb Ho S S Rb Ho S S Rb Ho S Bi Bi Bi Bi Bi Bi Bi Bi Bi Bi Bi Bi Bi Bi Bi Bi Bi Bi Bi Bi Bi Bi Bi Bi", "substrate_atoms": 56, "positions_from_the_learned_potential_A": [[2.01, 0.57, 6.79], [4.03, 6.81, 6.75], [4.02, 2.3, 7.23], [2.01, 4.21, 7.22], [4.02, 2.39, 9.88], [2.01, 8.68, 9.98], [2.01, 4.3, 9.98], [4.02, 6.14, 10.2], [2.01, 4.25, 12.77], [4.02, 1.65, 13.0], [4.02, 6.1, 13.0], [2.01, 7.96, 13.22], [4.02, 6.06, 15.74], [2.01, 3.46, 15.97], [2.01, 7.92, 15.97], [4.02, 0.86, 16.2], [2.01, 7.88, 18.71], [4.02, 5.28, 18.94], [4.02, 0.82, 18.94], [2.01, 2.68, 19.17], [4.02, 0.77, 21.71], [2.0, 7.12, 21.96], [2.01, 2.63, 21.95], [4.02, 4.52, 22.09], [2.01, 2.67, 24.69], [8.03, 0.08, 25.19], [4.02, 4.57, 24.8], [2.0, 6.32, 25.15], [6.04, 0.57, 6.79], [0.01, 6.81, 6.75], [8.04, 2.3, 7.23], [6.03, 4.21, 7.22], [0.0, 2.39, 9.88], [6.04, 8.68, 9.98], [6.03, 4.3, 9.98], [8.04, 6.14, 10.2], [6.03, 4.25, 12.77], [8.04, 1.65, 13.0], [8.04, 6.1, 13.0], [6.03, 7.96, 13.22], [8.04, 6.06, 15.74], [6.03, 3.46, 15.97], [6.03, 7.92, 15.97], [8.04, 0.86, 16.2], [6.03, 7.88, 18.71], [8.04, 5.28, 18.94], [8.04, 0.82, 18.94], [6.03, 2.68, 19.17], [8.04, 0.77, 21.73], [6.04, 7.12, 21.96], [6.03, 2.62, 21.95], [8.04, 4.52, 22.09], [6.03, 2.67, 24.7], [4.02, 0.05, 24.92], [8.04, 4.56, 24.75], [6.04, 6.32, 25.16], [5.31, 2.23, 38.05], [6.68, 4.46, 36.46], [4.08, 4.46, 33.92], [5.45, 2.23, 32.34], [2.81, 6.65, 29.89], [4.19, 4.46, 28.29], [5.31, 6.68, 38.05], [6.68, 0.0, 36.46], [4.08, 0.0, 33.92], [5.45, 6.68, 32.34], [2.82, 2.27, 29.91], [4.2, 0.0, 28.44], [1.28, 4.45, 38.05], [2.66, 6.68, 36.46], [0.05, 6.68, 33.92], [1.42, 4.46, 32.35], [6.9, 8.91, 29.88], [0.22, 6.67, 28.24], [1.28, 8.91, 38.05], [2.66, 2.23, 36.46], [0.05, 2.23, 33.92], [1.42, 8.91, 32.35], [6.85, 4.48, 29.83], [0.2, 2.26, 28.31]], "relaxed_positions_A": [[2.01, 0.57, 6.79], [4.03, 6.81, 6.75], [4.02, 2.3, 7.23], [2.01, 4.21, 7.22], [4.02, 2.39, 9.88], [2.01, 8.68, 9.98], [2.01, 4.3, 9.98], [4.02, 6.14, 10.2], [2.01, 4.25, 12.77], [4.02, 1.65, 13.0], [4.02, 6.1, 13.0], [2.01, 7.96, 13.22], [4.02, 6.06, 15.74], [2.01, 3.46, 15.97], [2.01, 7.92, 15.97], [4.02, 0.86, 16.2], [2.01, 7.88, 18.71], [4.02, 5.28, 18.94], [4.02, 0.82, 18.94], [2.01, 2.68, 19.17], [4.02, 0.78, 21.69], [2.0, 7.12, 21.94], [2.01, 2.61, 21.92], [4.02, 4.5, 22.08], [2.01, 2.66, 24.66], [8.03, 0.08, 25.13], [4.02, 4.53, 24.74], [2.0, 6.26, 25.13], [6.04, 0.57, 6.79], [0.01, 6.81, 6.75], [8.04, 2.3, 7.23], [6.03, 4.21, 7.22], [0.0, 2.39, 9.88], [6.04, 8.68, 9.98], [6.03, 4.3, 9.98], [8.04, 6.14, 10.2], [6.03, 4.25, 12.77], [8.04, 1.65, 13.0], [8.04, 6.1, 13.0], [6.03, 7.96, 13.22], [8.04, 6.06, 15.74], [6.03, 3.46, 15.97], [6.03, 7.92, 15.97], [8.04, 0.86, 16.2], [6.03, 7.88, 18.71], [8.04, 5.28, 18.94], [8.04, 0.82, 18.94], [6.03, 2.68, 19.17], [8.04, 0.78, 21.71], [6.04, 7.12, 21.95], [6.03, 2.61, 21.92], [8.04, 4.5, 22.08], [6.03, 2.65, 24.66], [4.01, 0.03, 24.88], [8.04, 4.52, 24.71], [6.05, 6.26, 25.17], [5.31, 2.24, 38.06], [6.69, 4.47, 36.47], [4.08, 4.47, 33.93], [5.45, 2.24, 32.32], [2.81, 6.64, 29.87], [4.19, 4.46, 28.23], [5.31, 6.69, 38.06], [6.69, 0.01, 36.47], [4.08, 0.01, 33.93], [5.45, 6.7, 32.33], [2.83, 2.28, 29.91], [4.2, 0.01, 28.41], [1.29, 4.46, 38.06], [2.66, 6.69, 36.47], [0.06, 6.69, 33.93], [1.43, 4.47, 32.34], [6.92, 8.91, 29.88], [0.2, 6.67, 28.18], [1.29, 8.92, 38.06], [2.66, 2.24, 36.47], [0.06, 2.24, 33.93], [1.43, 8.92, 32.33], [6.84, 4.49, 29.83], [0.2, 2.27, 28.26]], "largest_force_eV_per_A": 0.022}, "notes_on_the_results": {"warnings": ["Bi has few states at its Fermi level, which its faces, strain or doping can therefore move, and it's calculated without spin–orbit coupling."]}, "run_times": ["structure search with the learned potential PET-MAD and D3 (80 atoms): 128 s on 16 vCPUs (AMD EPYC).", "r²SCAN+rVV10 potentials and edges of a bulk crystal in our DFT code (4 atoms): 5 s on 16 vCPUs (AMD EPYC).", "HSE06 band edges of a bulk crystal in our DFT code (4 atoms): 28 s on 16 vCPUs (Intel Xeon).", "r²SCAN+rVV10 relaxation of a slab in our DFT code, 3 runs (24 to 80 atoms): 20 to 108 s each on 16 vCPUs (AMD EPYC).", "r²SCAN+rVV10 single point of a slab in our DFT code (80 atoms): 526 s on 60 vCPUs (Intel Xeon).", "r²SCAN+rVV10 single point of a slab in our DFT code, 2 runs (24 to 56 atoms): 90 to 206 s each on 16 vCPUs (AMD EPYC)."]}